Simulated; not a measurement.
{"property": "segregation of a dopant, solute or vacancy to a planar fault", "host": "C", "host_structure": "diamond-cubic", "fault": "coherent twin boundary on (1 1 1)", "guest": "As on a site of C, neutral, with its carrier, as in a heavily doped crystal", "series": ["Guests on sites of C at the coherent twin boundary on (1 1 1) in diamond-cubic C"], "definition": "A segregation energy is that of the cell with the guest at a site, less that with it at the reference, 9.0 Å from the fault's middle. A negative one means that the fault binds the guest. The record is for this charge alone, which needn't be the stable one. The dopant's carrier stays in the cell, at 4.1×10²⁰ per cm³, so a shallow one stands for a heavily doped crystal, and not for a lone neutral dopant.", "method": "r²SCAN, with plane waves and PAW, in a fixed periodic cell of 432 sites, in which the faults lie 19 Å apart and the guest 8.7 Å from its images. The learned potential PET-MAD, which knows no charge, relaxed 24 starts, with the guest or its neighbours pushed off each site. r²SCAN relaxed every atom, from each ideal site, shaken and without symmetry. The plane waves faded out smoothly about a cutoff of 390 eV, with Gaussian smearing of 0.05 eV, and energies are taken to zero width. It was relaxed on 4×4×1 k-points, and its energy is on 8×8×1. The DFT code's search for lower electronic states ran on each final structure, and included magnetic ones. HSE06 and PBEsol repeated the main sites as single points on r²SCAN's structures, at 390 and 390 eV. The structures were scaled by 0.998 for PBEsol, which brings the pure host to that functional's own volume. HSE06 took the coarser mesh, and its energies add r²SCAN's change from that to the finer one. There is no spin–orbit coupling, and no vibration or temperature. Neighbours are listed out to 1.88 Å, or to 1.22 times the nearest one's distance if that is more.", "known_errors": "No segregation energy has been checked against a measurement. Wider or longer cells moved ten guests' energies by 0.003 eV (3%) on average, and at most by 0.019. A search with about three times the starts, and harder shakes, changed one of 32 cases drawn at random by over 0.01 eV: an interstitial H, by 0.08. None of those guests had a lone pair.", "segregation_energy_on_the_site_nearest_the_fault's_middle_eV": {"r2SCAN": -0.149, "HSE06": -0.156, "PBEsol": -0.153}, "agreement": "The methods agree on the sign. They span 0.007, or 5% of their mean size.", "sites": [{"height_ang": -0.78, "segregation_energy_eV": {"r2SCAN": -0.149, "HSE06": -0.156, "PBEsol": -0.153}, "r2SCAN": {"without_the_guest": {"stacking": "hexagonal", "neighbours_ang": "3 C at 1.543, 1 C at 1.565", "bader_charge_e": -0.01}, "neighbours_ang": "4 C at 1.771", "move_off_the_site_ang": 0.02, "bader_charge_e": 1.66, "segregation_on_the_coarser_mesh_eV": -0.147}}, {"height_ang": -1.3, "segregation_energy_eV": {"r2SCAN": -0.023, "HSE06": -0.025, "PBEsol": -0.027}, "r2SCAN": {"without_the_guest": {"stacking": "cubic", "neighbours_ang": "4 C at 1.542", "bader_charge_e": 0.01}, "neighbours_ang": "4 C at 1.772", "move_off_the_site_ang": 0.01, "bader_charge_e": 1.68, "segregation_on_the_coarser_mesh_eV": -0.028}}, {"height_ang": -2.84, "segregation_energy_eV": {"r2SCAN": 0.116}, "r2SCAN": {"without_the_guest": {"stacking": "cubic", "neighbours_ang": "4 C at 1.541", "bader_charge_e": 0.0}, "neighbours_ang": "4 C at 1.764", "move_off_the_site_ang": 0.0, "bader_charge_e": 1.69, "segregation_on_the_coarser_mesh_eV": 0.118}}, {"height_ang": -3.35, "segregation_energy_eV": {"r2SCAN": 0.075}, "r2SCAN": {"without_the_guest": {"stacking": "cubic", "neighbours_ang": "4 C at 1.542", "bader_charge_e": 0.0}, "neighbours_ang": "4 C at 1.766", "move_off_the_site_ang": 0.0, "bader_charge_e": 1.68, "segregation_on_the_coarser_mesh_eV": 0.075}}, {"height_ang": -7.46, "segregation_energy_eV": {"r2SCAN": 0.006}, "r2SCAN": {"without_the_guest": {"stacking": "cubic", "neighbours_ang": "4 C at 1.541", "bader_charge_e": 0.0}, "neighbours_ang": "4 C at 1.766", "move_off_the_site_ang": 0.0, "bader_charge_e": 1.69, "segregation_on_the_coarser_mesh_eV": 0.006}}, {"height_ang": -9.01, "role": "the reference", "stands_at_eV": 0.0, "r2SCAN": {"without_the_guest": {"stacking": "cubic", "neighbours_ang": "4 C at 1.541", "bader_charge_e": 0.0}, "neighbours_ang": "4 C at 1.766", "move_off_the_site_ang": 0.0, "bader_charge_e": 1.69}}], "relaxation_volume_at_the_reference_from_the_cell's_pressure_r2SCAN_ang3": 11.9, "clean_fault_r2SCAN": {"energy_mJ_per_m2": 122, "expansion_along_the_normal_ang": 0.028, "volume_for_each_site_ang3": 5.65}, "perfect_crystal_r2SCAN": {"space_group": "Fd-3m (227)", "unstrained_cell_to_which_the_indices_refer": {"a_ang": 3.56, "b_ang": 3.56, "c_ang": 3.56, "alpha": 90.0, "beta": 90.0, "gamma": 90.0}, "bulk_modulus_at_fixed_shape_and_sites_GPa": 452, "unstrained_gap_eV": 4.36}, "structures_r2SCAN": {"about": "The atoms are those nearest the guest, in Å from it, with z along the fault's normal.", "cell_ang": [[7.551, -4.36, 0.0], [0.0, 8.72, 0.0], [0.0, 0.0, 37.051]], "at_a_height_of_-0.78_ang": ["As 0.000 0.000 0.000", "C -1.439 0.831 -0.610", "C 0.000 -1.662 -0.610", "C 1.439 0.831 -0.610", "C 0.000 0.000 1.772", "C 1.298 2.221 -0.024", "C 2.572 0.014 -0.024", "C 1.274 -2.235 -0.024", "C -1.274 -2.235 -0.024", "C -2.572 0.014 -0.024", "C -1.299 2.221 -0.024", "C -1.282 0.740 2.129", "C 0.000 -1.480 2.129", "C 1.282 0.740 2.129", "C -1.296 0.748 -2.124", "C 0.000 -1.497 -2.124", "C 1.296 0.748 -2.124"], "at_the_reference": ["As 0.000 0.000 0.000", "C 1.439 0.831 -0.597", "C 0.000 -1.661 -0.597", "C -1.439 0.830 -0.597", "C 0.000 0.000 1.768", "C 1.296 2.222 -0.012", "C 2.573 0.011 -0.012", "C -1.276 -2.234 -0.012", "C 1.276 -2.234 -0.012", "C -2.573 0.011 -0.012", "C -1.296 2.222 -0.012", "C -1.280 -0.739 2.117", "C 1.280 -0.739 2.117", "C 0.000 1.478 2.117", "C 1.296 0.748 -2.112", "C 0.000 -1.497 -2.112", "C -1.296 0.748 -2.112"]}, "notes_on_the_results": {"doubts": ["In HSE06 the DFT code warned of excitonic_instability. That is a numerical caution on a cell with little or no gap, and not a finding."]}, "run_times": ["r²SCAN relaxation of the perfect crystal, in the DFT code (2 atoms): 6 s on 8 vCPUs (AMD EPYC).", "r²SCAN relaxation of a fault, with single points of it and of the perfect crystal, in the DFT code (36 atoms): 49 s on 16 vCPUs (AMD EPYC).", "a search of a guest's sites and forms on the learned potential PET-MAD (432 atoms): 468 s on 32 vCPUs (AMD EPYC).", "r²SCAN runs of the wide cell without a guest, in the DFT code, 2 runs (432 atoms): 71 to 683 s each on 16 vCPUs (Intel Xeon).", "r²SCAN relaxation and single point of a guest at one site, in the DFT code, in which at least one calculation stopped for want of memory (432 atoms): 2,080 s on 16 vCPUs (AMD EPYC).", "r²SCAN relaxation and single point of a guest at one site, in the DFT code, 5 runs (432 atoms): 1,119 to 5,374 s each on 16 vCPUs (AMD EPYC, Intel Xeon).", "HSE06 single points on r²SCAN's structures, in the DFT code (432 atoms): 208 s on one H100.", "PBEsol search for the perfect crystal's volume, in the DFT code (2 atoms): 3 s on 8 vCPUs (AMD EPYC).", "PBEsol single points on r²SCAN's structures, in the DFT code, in which at least one calculation stopped for want of memory, 2 runs (432 atoms): 959 to 2,371 s each on 16 vCPUs (AMD EPYC, AMD EPYC 9755).", "PBEsol single points on r²SCAN's structures, in the DFT code (432 atoms): 952 s on 16 vCPUs (AMD EPYC 9755)."]}